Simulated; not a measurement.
{"material": "Pnma LaBO₃(101) on Fd-3m C(100)", "family": "junctions of semiconductors and insulators", "design": {"substrate": "C", "film": "LaBO3", "fit": 1}, "method": "One abrupt interface between two stoichiometric slabs in vacuum, at 0 K, with the film strained to the substrate. Indices are on the axes of each space group's standard setting. Each crystal was relaxed beforehand in r²SCAN+rVV10 in VASP. The learned potential PET-MAD ranked its faces and endings, and with D3 chose the arrangement, and but for magnetic metals and some other magnets set the film's thinning and inner displacements and each slab's far face, which DFT holds as they are. r²SCAN+rVV10 in our DFT code (PAW, 480 eV, dipole correction) relaxed up to 6 Å on each side of the interface, and the same atoms of each slab alone, for up to three pairs of endings. The values are those of the pair with the highest work of separation less the cost of its two cuts, which is the potential's less what the bare slabs gain in DFT. A further search with PET-MAD and D3 then tried the film's other turns and mirror images, with the endings that had ranked first. The best placing of each was relaxed in the same way. They're ranked against single points of the first search's leading pair on that build. Another orientation is ranked by its joined cell's energy, as far as that holds with and without the change in the bare film's. A lead of under 0.05 J/m² counts as a tie, or under 0.2 where a cell has rearranged. Band edges are those of the unstrained bulk crystals in HSE06, plus any spin–orbit shift, lined up by the atoms' potentials in each slab's middle, and followed to the interface along any field there. The spin–orbit shifts of LaBO₃ are from r²SCAN in VASP.", "check_against_measurements": {"summary": "The valence offsets were compared with published measurements on 103 pairs, whatever face was measured, and the conduction offsets on 40, many of them derived from measured gaps. They were 0.91 and 0.93 eV off (root mean square). Half of the valence offsets were within 0.38 eV, but 19 missed by over 1 eV, and the worst by 3.9 eV. Sorted afterwards, those with a face that is said to be made neutral by a partly filled plane, or with a warning of a field, did no better than predicting no change, and those with a gap of over 6 eV were about 1.2 eV off. The work and the dipole are unchecked. About a fifth of the library was added after this comparison: most of its magnets, ordered alloys and semimetals, every crystal of over 24 atoms, and those with Pr, Nd or a noble gas.", "properties": {"valence offset": {"bar": "missed, with a mean error in a change of 0.92 eV, against a bar of 0.35 and 1.76 for predicting no change", "least_change_taken_as_resolved": "0.95 eV"}, "conduction offset": {"bar": "missed, with a mean error in a change of 0.70 eV, against a bar of 0.35 and 1.42 for predicting no change", "least_change_taken_as_resolved": "0.95 eV"}}}, "known_limit": "Our DFT code often warns that a k-mesh, which is shifted off Γ, lacks the crystal's symmetry. For 107 bulk crystals with that warning, the HSE06 gaps were within 0.1 eV of VASP's. Its effect on the slabs is untested.", "warnings": ["Nothing tests how far the two crystals would react in time, or whether this interface could be grown. Other faces, endings or oxygen contents can give very different values."], "caution": "Some of these results are doubtful; see the notes after them.", "substrate": {"formula": "C", "space_group": "Fd-3m", "lattice_lengths_A": [3.559, 3.559, 3.559], "face": "(100)", "cells_in_the_ending": 1, "outer_planes_before_relaxing": "C, C at 0.9 Å, C at 1.8 Å, C at 2.7 Å", "hse06_gap_eV": 5.3, "r2scan_rvv10_gap_without_spin_orbit_coupling_eV": 4.33, "spin_orbit_coupling_included": false, "bare_ionisation_energy_eV": 6.68, "bare_electron_affinity_eV": 1.38}, "film": {"formula": "LaBO3", "space_group": "Pnma", "lattice_lengths_A": [5.806, 5.108, 8.235], "face": "(101)", "cells_in_the_ending": 1, "outer_planes_before_relaxing": "O₂, LaB at 0.4 Å, LaO₂ at 0.9 Å, BO at 1.2 Å", "on_the_relaxed_bare_face": "each element's outermost atom lies at a depth of 0.0 Å for O, 0.3 Å for B and 0.5 Å for La", "note": "The lattice lengths are the unstrained crystal's, and the bare levels the strained film's.", "hse06_gap_eV": 6.73, "r2scan_rvv10_gap_without_spin_orbit_coupling_eV": 5.35, "spin_orbit_coupling_included": true, "bare_ionisation_energy_eV": 6.75, "bare_electron_affinity_eV": 0.02}, "fit": "1 cell of LaBO₃(101) on 8 of C(100), with [010] along [01-1], in 50.7 Å² and 224 atoms; the film is strained by −0.1% and −1.5% in the plane and +0.8% along its normal", "values": {"valence_offset_eV": -1.8, "conduction_offset_eV": -0.37, "work_of_separation_J_per_m2": 0.9, "shortest_distance_across_A": 1.48, "interface_dipole_eV": -1.74, "alignment": "staggered (type II), with the lower conduction edge in LaBO₃ and the higher valence edge in C"}, "standard_errors": {"work_of_separation_J_per_m2": 0.01, "valence_offset_eV": 0.41, "conduction_offset_eV": 0.41, "interface_dipole_eV": 0.39, "shortest_distance_across_A": 0.01}, "definitions": {"valence_offset_eV": "The film's valence edge less the substrate's.", "conduction_offset_eV": "The film's conduction edge less the substrate's.", "work_of_separation_J_per_m2": "The energy to part the interface into two relaxed slabs, with the film still strained.", "shortest_distance_across_A": "The shortest distance between an atom of the substrate and one of the film.", "interface_dipole_eV": "How far joining raises the film's levels against the substrate's, from where a common vacuum level puts them.", "standard_errors": "Rough allowances for tied endings, a field in a slab, charge in r²SCAN's bands or a semimetal's gap on the k-mesh. They aren't statistical, and leave out the method's own error."}, "search": ["the learned potential PET-MAD, with D3's dispersion, relaxed 32 placings in its first search and 32 more in its further one, and has a work of separation of 0.80 J/m² for the reported placing", "C ends, before relaxing and in one cell of its face, in C, C at 0.9 Å, C at 1.8 Å, C at 2.7 Å", "LaBO₃ ends, before relaxing and in one cell of its face, in O₂, LaB at 0.4 Å, LaO₂ at 0.9 Å, BO at 1.2 Å", "the far face of C, away from the interface, is capped with hydrogen, which the count of atoms includes"], "other_endings": ["in the same functional, on the earlier build, with the film's [010] along the substrate's [011], which ranks 0.03 J/m² behind: valence offset −2.62 eV, conduction offset −1.20 eV, dipole −2.51 eV and work of separation 0.87 J/m², with O–C nearest across (its joined cell's furthest atom, of C, moved 0.59 Å; less sure, for states deep in a bare slab's gap)"], "bonding": "shortest distance across 1.48 Å (O–C, the film's atom first); contacts within 1.17 times their covalent radii and 0.7 Å of both atoms' shortest: O–C 3.9 per nm² at 1.48 Å, La–C 9.9 per nm² at 2.73–3.08 Å", "structure": {"cell_A": [[0.0, 5.033, 0.0], [-10.066, 0.0, 0.0], [0.0, 0.0, 48.0]], "symbols": "C C C C C C C C C C C C C C C C H H C C C C C C C C C C C C C C C C H H C C C C C C C C C C C C C C C C H H C C C C C C C C C C C C C C C C H H C C C C C C C C C C C C C C C C H H C C C C C C C C C C C C C C C C H H C C C C C C C C C C C C C C C C H H C C C C C C C C C C C C C C C C H H O O La B O O La O B O O B O La O O B La O O O O La B O O La O B O O B O La O O B La O O O O La B O O La O B O O B O La O O B La O O O O La B O O La O B O O B O La O O B La O O", "substrate_atoms": 144, "positions_from_the_learned_potential_A": [[-7.4, 1.26, 7.94], [-7.55, 0.0, 8.77], [-6.29, 0.0, 9.67], [-6.29, 1.26, 10.56], [-7.55, 1.26, 11.44], [-7.55, -0.0, 12.33], [-6.29, -0.0, 13.22], [-6.29, 1.26, 14.11], [-7.55, 1.26, 15.0], [-7.55, -0.0, 15.89], [-6.29, -0.0, 16.78], [-6.3, 1.26, 17.68], [-7.55, 1.26, 18.62], [-7.56, 0.0, 19.56], [-6.22, 0.01, 20.4], [-5.86, 1.27, 21.19], [-7.8, 1.26, 6.92], [-6.39, 1.26, 7.69], [-7.4, 3.78, 7.94], [-7.55, 2.52, 8.77], [-6.29, 2.52, 9.67], [-6.29, 3.77, 10.56], [-7.55, 3.77, 11.44], [-7.55, 2.52, 12.33], [-6.29, 2.52, 13.22], [-6.29, 3.77, 14.11], [-7.55, 3.77, 15.0], [-7.55, 2.52, 15.89], [-6.29, 2.52, 16.78], [-6.3, 3.77, 17.67], [-7.54, 3.77, 18.63], [-7.55, 2.52, 19.56], [-6.21, 2.51, 20.38], [-5.86, 3.76, 21.18], [-7.8, 3.78, 6.92], [-6.39, 3.77, 7.69], [-4.88, 1.26, 7.94], [-5.04, 0.0, 8.77], [-3.78, 0.0, 9.67], [-3.77, 1.26, 10.56], [-5.03, 1.26, 11.44], [-5.03, -0.0, 12.33], [-3.77, -0.0, 13.22], [-3.77, 1.26, 14.11], [-5.03, 1.26, 15.0], [-5.03, -0.0, 15.89], [-3.77, -0.0, 16.78], [-3.77, 1.26, 17.67], [-5.04, 1.25, 18.51], [-5.06, 5.03, 19.35], [-3.89, 0.01, 20.32], [-4.28, 1.25, 21.13], [-5.28, 1.26, 6.92], [-3.88, 1.26, 7.69], [-4.88, 3.78, 7.94], [-5.04, 2.52, 8.77], [-3.78, 2.52, 9.67], [-3.77, 3.77, 10.56], [-5.03, 3.77, 11.44], [-5.03, 2.52, 12.33], [-3.77, 2.52, 13.22], [-3.77, 3.77, 14.11], [-5.03, 3.77, 15.0], [-5.03, 2.52, 15.89], [-3.77, 2.52, 16.78], [-3.77, 3.78, 17.66], [-5.04, 3.77, 18.51], [-5.05, 2.51, 19.35], [-3.88, 2.52, 20.35], [-4.28, 3.79, 21.13], [-5.28, 3.78, 6.92], [-3.88, 3.77, 7.69], [-2.37, 1.26, 7.94], [-2.52, 0.0, 8.77], [-1.26, 0.0, 9.67], [-1.26, 1.26, 10.56], [-2.52, 1.26, 11.44], [-2.52, -0.0, 12.33], [-1.26, -0.0, 13.22], [-1.26, 1.26, 14.11], [-2.52, 1.26, 15.0], [-2.52, -0.0, 15.89], [-1.26, -0.0, 16.78], [-1.27, 1.26, 17.66], [-2.52, 1.25, 18.61], [-2.53, 5.02, 19.54], [-1.17, 0.0, 20.35], [-0.73, 1.26, 21.07], [-2.76, 1.26, 6.92], [-1.36, 1.26, 7.69], [-2.37, 3.78, 7.94], [-2.52, 2.52, 8.77], [-1.26, 2.52, 9.67], [-1.26, 3.77, 10.56], [-2.52, 3.77, 11.44], [-2.52, 2.52, 12.33], [-1.26, 2.52, 13.22], [-1.26, 3.77, 14.11], [-2.52, 3.77, 15.0], [-2.52, 2.52, 15.89], [-1.26, 2.52, 16.78], [-1.27, 3.78, 17.66], [-2.52, 3.77, 18.61], [-2.52, 2.5, 19.54], [-1.17, 2.52, 20.33], [-0.73, 3.77, 21.08], [-2.76, 3.78, 6.92], [-1.36, 3.77, 7.69], [-9.92, 1.26, 7.94], [-0.01, 0.0, 8.77], [-8.81, 0.0, 9.67], [-8.81, 1.26, 10.56], [-0.0, 1.26, 11.44], [0.0, 0.0, 12.33], [-8.81, -0.0, 13.22], [-8.81, 1.26, 14.11], [0.0, 1.26, 15.0], [0.0, 0.0, 15.89], [-8.81, -0.0, 16.78], [-8.8, 1.26, 17.67], [-0.01, 1.26, 18.49], [-0.02, 5.03, 19.31], [-8.89, 5.03, 20.36], [-9.39, 1.25, 21.01], [-0.25, 1.26, 6.92], [-8.91, 1.26, 7.69], [-9.92, 3.78, 7.94], [-0.01, 2.52, 8.77], [-8.81, 2.52, 9.67], [-8.81, 3.77, 10.56], [-0.0, 3.77, 11.44], [0.0, 2.52, 12.33], [-8.81, 2.52, 13.22], [-8.81, 3.77, 14.11], [0.0, 3.77, 15.0], [0.0, 2.52, 15.89], [-8.81, 2.52, 16.78], [-8.8, 3.78, 17.66], [-0.0, 3.77, 18.48], [-0.01, 2.52, 19.31], [-8.89, 2.51, 20.36], [-9.39, 3.78, 21.01], [-0.25, 3.78, 6.92], [-8.91, 3.77, 7.69], [-0.05, 3.74, 41.08], [-0.05, 1.31, 41.08], [-2.17, 0.01, 40.59], [-0.55, 2.52, 40.73], [-4.3, 3.87, 40.23], [-4.31, 1.18, 40.24], [-8.47, 0.01, 39.94], [-1.73, 2.52, 39.96], [-4.95, 0.01, 39.99], [-7.78, 2.52, 39.38], [-6.16, 0.0, 39.3], [-8.8, 2.52, 38.47], [-2.02, 0.01, 38.29], [-5.45, 2.52, 38.54], [-9.37, 3.7, 38.07], [-9.37, 1.34, 38.06], [-3.23, 0.0, 37.61], [-1.6, 2.52, 37.53], [-3.77, 3.86, 37.2], [-3.77, 1.19, 37.2], [-6.72, 3.7, 36.39], [-6.72, 1.34, 36.39], [-8.85, 0.0, 36.02], [-7.26, 2.52, 35.96], [-1.09, 3.85, 35.54], [-1.09, 1.19, 35.54], [-4.98, 0.0, 35.23], [-8.43, 2.52, 35.23], [-1.67, 0.0, 35.15], [-4.39, 2.52, 34.53], [-2.73, 0.0, 34.28], [-5.45, 2.52, 33.67], [-8.76, 0.0, 33.59], [-2.14, 2.52, 33.59], [-6.03, 3.7, 33.28], [-6.03, 1.34, 33.28], [-9.92, 0.0, 32.86], [-8.3, 2.52, 32.78], [-0.41, 3.86, 32.44], [-0.41, 1.19, 32.44], [-3.37, 3.7, 31.6], [-3.37, 1.34, 31.6], [-5.54, 0.0, 31.25], [-3.92, 2.52, 31.17], [-7.81, 3.85, 30.75], [-7.81, 1.19, 30.75], [-1.64, 0.0, 30.45], [-5.08, 2.52, 30.45], [-8.39, 0.0, 30.37], [-1.05, 2.52, 29.75], [-9.45, 0.0, 29.5], [-2.11, 2.52, 28.88], [-5.42, 0.0, 28.8], [-8.86, 2.52, 28.8], [-2.69, 3.7, 28.5], [-2.69, 1.34, 28.5], [-6.57, 0.0, 28.08], [-4.97, 2.52, 27.93], [-7.12, 3.85, 27.65], [-7.12, 1.19, 27.65], [-0.07, 3.7, 26.92], [-0.07, 1.34, 26.92], [-2.24, 0.0, 26.49], [-0.61, 2.52, 26.5], [-4.52, 3.85, 25.84], [-4.51, 1.19, 25.84], [-8.36, 0.01, 25.7], [-1.79, 2.52, 25.78], [-5.06, 0.01, 25.43], [-7.68, 2.52, 24.98], [-6.08, 5.03, 24.5], [-8.91, 2.52, 24.35], [-2.29, 0.0, 23.97], [-5.71, 2.52, 23.8], [-9.55, 3.69, 24.1], [-9.54, 1.35, 24.09], [-3.17, 5.03, 22.98], [-1.43, 2.52, 23.42], [-3.61, 3.82, 22.45], [-3.6, 1.21, 22.45]], "relaxed_positions_A": [[-7.4, 1.26, 7.94], [-7.55, 0.0, 8.77], [-6.29, 0.0, 9.67], [-6.29, 1.26, 10.56], [-7.55, 1.26, 11.44], [-7.55, 0.0, 12.33], [-6.29, 0.0, 13.22], [-6.29, 1.26, 14.11], [-7.55, 1.26, 15.0], [-7.55, 0.0, 15.89], [-6.29, 0.0, 16.78], [-6.3, 1.26, 17.68], [-7.55, 1.26, 18.63], [-7.54, 0.0, 19.58], [-6.21, -0.0, 20.42], [-5.86, 1.27, 21.21], [-7.8, 1.26, 6.92], [-6.39, 1.26, 7.69], [-7.4, 3.78, 7.94], [-7.55, 2.52, 8.77], [-6.29, 2.52, 9.67], [-6.29, 3.77, 10.56], [-7.55, 3.77, 11.44], [-7.55, 2.52, 12.33], [-6.29, 2.52, 13.22], [-6.29, 3.77, 14.11], [-7.55, 3.77, 15.0], [-7.55, 2.52, 15.89], [-6.29, 2.52, 16.78], [-6.3, 3.77, 17.67], [-7.55, 3.78, 18.63], [-7.54, 2.52, 19.57], [-6.2, 2.52, 20.39], [-5.86, 3.76, 21.22], [-7.8, 3.78, 6.92], [-6.39, 3.77, 7.69], [-4.88, 1.26, 7.94], [-5.04, 0.0, 8.77], [-3.78, 0.0, 9.67], [-3.77, 1.26, 10.56], [-5.03, 1.26, 11.44], [-5.03, 0.0, 12.33], [-3.77, 0.0, 13.22], [-3.77, 1.26, 14.11], [-5.03, 1.26, 15.0], [-5.03, 0.0, 15.89], [-3.77, 0.0, 16.78], [-3.77, 1.26, 17.67], [-5.04, 1.26, 18.52], [-5.05, 5.03, 19.37], [-3.88, -0.0, 20.34], [-4.26, 1.25, 21.14], [-5.28, 1.26, 6.92], [-3.88, 1.26, 7.69], [-4.88, 3.78, 7.94], [-5.04, 2.52, 8.77], [-3.78, 2.52, 9.67], [-3.77, 3.77, 10.56], [-5.03, 3.77, 11.44], [-5.03, 2.52, 12.33], [-3.77, 2.52, 13.22], [-3.77, 3.77, 14.11], [-5.03, 3.77, 15.0], [-5.03, 2.52, 15.89], [-3.77, 2.52, 16.78], [-3.77, 3.78, 17.67], [-5.04, 3.77, 18.52], [-5.04, 2.51, 19.37], [-3.86, 2.52, 20.36], [-4.26, 3.79, 21.14], [-5.28, 3.78, 6.92], [-3.88, 3.77, 7.69], [-2.37, 1.26, 7.94], [-2.52, 0.0, 8.77], [-1.26, 0.0, 9.67], [-1.26, 1.26, 10.56], [-2.52, 1.26, 11.44], [-2.52, 0.0, 12.33], [-1.26, 0.0, 13.22], [-1.26, 1.26, 14.11], [-2.52, 1.26, 15.0], [-2.52, 0.0, 15.89], [-1.26, 0.0, 16.78], [-1.27, 1.26, 17.66], [-2.52, 1.26, 18.61], [-2.52, 5.03, 19.55], [-1.18, 0.0, 20.35], [-0.74, 1.26, 21.08], [-2.76, 1.26, 6.92], [-1.36, 1.26, 7.69], [-2.37, 3.78, 7.94], [-2.52, 2.52, 8.77], [-1.26, 2.52, 9.67], [-1.26, 3.77, 10.56], [-2.52, 3.77, 11.44], [-2.52, 2.52, 12.33], [-1.26, 2.52, 13.22], [-1.26, 3.77, 14.11], [-2.52, 3.77, 15.0], [-2.52, 2.52, 15.89], [-1.26, 2.52, 16.78], [-1.27, 3.78, 17.66], [-2.52, 3.78, 18.61], [-2.52, 2.52, 19.55], [-1.17, 2.52, 20.33], [-0.74, 3.78, 21.08], [-2.76, 3.78, 6.92], [-1.36, 3.77, 7.69], [-9.92, 1.26, 7.94], [-0.01, 0.0, 8.77], [-8.81, 0.0, 9.67], [-8.81, 1.26, 10.56], [-0.0, 1.26, 11.44], [0.0, 0.0, 12.33], [-8.81, 0.0, 13.22], [-8.81, 1.26, 14.11], [0.0, 1.26, 15.0], [0.0, 0.0, 15.89], [-8.81, 0.0, 16.78], [-8.79, 1.26, 17.66], [0.0, 1.26, 18.48], [-0.02, 5.03, 19.32], [-8.88, 5.03, 20.39], [-9.39, 1.26, 21.01], [-0.25, 1.26, 6.92], [-8.91, 1.26, 7.69], [-9.92, 3.78, 7.94], [-0.01, 2.52, 8.77], [-8.81, 2.52, 9.67], [-8.81, 3.77, 10.56], [-0.0, 3.77, 11.44], [0.0, 2.52, 12.33], [-8.81, 2.52, 13.22], [-8.81, 3.77, 14.11], [0.0, 3.77, 15.0], [0.0, 2.52, 15.89], [-8.81, 2.52, 16.78], [-8.79, 3.78, 17.66], [0.0, 3.78, 18.48], [-0.01, 2.52, 19.31], [-8.89, 2.52, 20.37], [-9.39, 3.78, 21.01], [-0.25, 3.78, 6.92], [-8.91, 3.77, 7.69], [-0.06, 3.73, 41.05], [-0.06, 1.3, 41.05], [-2.17, 0.0, 40.56], [-0.56, 2.52, 40.7], [-4.31, 3.86, 40.2], [-4.31, 1.18, 40.21], [-8.47, 0.0, 39.91], [-1.73, 2.52, 39.93], [-4.96, 0.0, 39.96], [-7.78, 2.52, 39.35], [-6.16, -0.0, 39.27], [-8.81, 2.52, 38.44], [-2.03, 0.0, 38.26], [-5.46, 2.52, 38.51], [-9.38, 3.7, 38.04], [-9.38, 1.34, 38.04], [-3.23, 0.0, 37.58], [-1.61, 2.52, 37.5], [-3.78, 3.85, 37.17], [-3.78, 1.18, 37.17], [-6.73, 3.7, 36.36], [-6.73, 1.34, 36.36], [-8.86, 0.0, 35.99], [-7.27, 2.52, 35.93], [-1.09, 3.85, 35.51], [-1.09, 1.18, 35.51], [-4.99, 0.0, 35.2], [-8.43, 2.52, 35.2], [-1.67, 0.0, 35.12], [-4.39, 2.52, 34.51], [-2.74, 0.0, 34.26], [-5.46, 2.52, 33.64], [-8.77, 0.0, 33.56], [-2.14, 2.52, 33.56], [-6.04, 3.7, 33.25], [-6.04, 1.34, 33.25], [-9.93, 0.0, 32.83], [-8.31, 2.52, 32.75], [-0.42, 3.85, 32.41], [-0.42, 1.18, 32.41], [-3.37, 3.7, 31.57], [-3.37, 1.34, 31.57], [-5.55, 0.0, 31.22], [-3.93, 2.52, 31.15], [-7.82, 3.85, 30.73], [-7.82, 1.18, 30.73], [-1.65, 0.0, 30.42], [-5.09, 2.52, 30.42], [-8.4, 0.0, 30.34], [-1.05, 2.52, 29.72], [-9.46, 0.0, 29.47], [-2.11, 2.52, 28.85], [-5.42, 0.0, 28.77], [-8.87, 2.52, 28.78], [-2.69, 3.7, 28.47], [-2.69, 1.34, 28.47], [-6.58, 0.0, 28.04], [-4.98, 2.52, 27.91], [-7.12, 3.85, 27.62], [-7.12, 1.18, 27.62], [-0.04, 3.7, 26.86], [-0.04, 1.33, 26.86], [-2.23, 0.0, 26.47], [-0.59, 2.52, 26.46], [-4.49, 3.85, 25.82], [-4.49, 1.19, 25.81], [-8.34, 0.0, 25.64], [-1.77, 2.52, 25.75], [-5.03, 0.0, 25.4], [-7.66, 2.52, 24.93], [-6.06, 5.03, 24.47], [-8.87, 2.52, 24.26], [-2.25, 0.0, 23.95], [-5.68, 2.52, 23.75], [-9.5, 3.69, 24.0], [-9.5, 1.34, 24.0], [-3.15, 5.03, 22.98], [-1.42, 2.52, 23.4], [-3.6, 3.82, 22.46], [-3.6, 1.21, 22.46]], "largest_force_eV_per_A": 0.071}, "notes_on_the_results": {"warnings": ["Alone, the slab of C has states deep in its gap, as a face that isn't fully reconstructed does. Its bare levels, the dipole and the work may therefore be far from a real surface's, and so may the line-up where the crystals hardly bond.", "The joined cell has next to no gap in r²SCAN, so the offsets depend on how the states there are filled.", "Another arrangement ties with the reported one, so its values could have come first.", "The comparison with measurements was made on an earlier build than this pair's runs, and wasn't repeated on theirs."]}, "run_times": ["structure search with the learned potential PET-MAD and D3 (224 atoms): 930 s on 16 vCPUs (AMD EPYC).", "r²SCAN+rVV10 potentials and edges of a bulk crystal in our DFT code, 2 runs (2 to 20 atoms): 7 to 9 s each on 16 vCPUs (AMD EPYC).", "HSE06 band edges of a bulk crystal in our DFT code, 2 runs (2 to 20 atoms): 4 to 14 s each on 16 vCPUs (AMD EPYC).", "r²SCAN+rVV10 relaxation of a slab in our DFT code, 5 runs (80 to 224 atoms): 66 to 2,303 s each on 16 vCPUs (Intel Xeon).", "r²SCAN+rVV10 single point of a slab in our DFT code, 3 runs (80 to 224 atoms): 44 to 103 s each on 16 vCPUs (Intel Xeon).", "structure search with the learned potential PET-MAD and D3 (224 atoms): 1,213 s on 16 vCPUs (AMD EPYC).", "r²SCAN+rVV10 single point of a slab in our DFT code, 2 runs (224 atoms): 67 to 250 s each on 16 vCPUs (AMD EPYC, Intel Xeon).", "r²SCAN+rVV10 single point of a slab in our DFT code, 4 runs (80 to 144 atoms): 33 to 47 s each on 8 vCPUs (AMD EPYC).", "potentials and band edges of a bulk crystal in our DFT code, in r²SCAN+rVV10, 2 runs (2 to 20 atoms): 4 to 8 s each on 16 vCPUs (Intel Xeon).", "r²SCAN+rVV10 relaxation of a slab in our DFT code, 3 runs (80 to 224 atoms): 87 to 583 s each on 16 vCPUs (AMD EPYC, Intel Xeon).", "HSE06 band edges of C, at listed points and over the zone, in our DFT code (2 atoms): 6 s on 16 vCPUs (AMD EPYC).", "HSE06 band edges of LaBO₃, at listed points and over the zone, in our DFT code (20 atoms): 20 s on 16 vCPUs (AMD EPYC)."]}